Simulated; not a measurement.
{"reaction": "MoHF5 + H2 → MoH2F4 + HF", "what": "Hydrogenolysis in the gas: one H of H2 takes the place of F on Mo, and that leaves with the other.", "about": "One reaction of two uncharged molecules in the gas. The first is a precursor for atomic layer or chemical vapour deposition, a fragment of one or the product of its earlier exchanges, and the other a co-reactant, etchant, by-product or radical that it may meet. Such reactions run where doses overlap, and are only analogues of those on a surface. The reaction was listed by rule, so the same pair may react faster in another way, and its molecules may never have been made. Each is taken as a monomer, though some, such as BH3 and many of Al's, dimerise. Formulas show which atoms are joined, and no multiple bonds.", "method": {"program": "PySCF 2.15.1, in Gaussian basis sets with density fitting. Elements beyond Kr have scalar-relativistic core potentials, and lighter ones no relativity.", "search": "The learned potential OrbMol-v2 searched each molecule's shapes, conformers and spins. It sought the path from random guesses with the bonds half made, and by drawing the free molecules together, and followed each saddle down on both sides. Isomers of one complex are taken to interconvert freely.", "structures": "The lowest few forms of each molecule and the lowest path's saddles were relaxed in ωB97X-D3(BJ), in def2-TZVP with def2-SVP on C and H. So were that path's intermediates, and the reactants' complex and the deepest one where the potential binds them by over 34 kJ/mol, in one whole spin. That functional also gave the harmonic vibrations (by finite differences), the dipoles, the Mayer bond orders and the Hirshfeld charges, whose free atoms are spherical, spin-restricted Hartree–Fock ones. A structure that is marked as repeated is ωB97X-V's instead, as are its vibrations.", "energies": "Single points on those structures in def2-TZVPD, with no counterpoise correction. ωB97M-V is the main method, and each molecule has the spin that is lowest in it. Open shells are unrestricted, and so is a singlet saddle, pair's complex or molecule with a partly filled d shell, where ωB97X-D3(BJ) finds that lower. Those states were tested for stability only in that functional, from which the others start. The d⁰ molecules of Cr, Ru and Os were tested too, unless a doubt says otherwise, but are taken as open shells only where all four functionals prefer that by 8 kJ/mol or more, since exact exchange favours it. Other singlet molecules are restricted and untested. r²SCAN has no exact exchange, and usually puts barriers too low. Spin–orbit coupling is left out, but for the levels of free O, OH and halogen atoms, which are from separate first-order PBE0 runs in our DFT code.", "CCSD(T)": "On restricted Hartree–Fock orbitals with a frozen core, in def2-TZVPP, plus MP2's change on going to def2-QZVPP. It isn't extrapolated to a complete basis. Transition metals' outer s and p shells, and the d shells of Ga to Br and In to I, are correlated in these valence bases with no counterpoise correction, which overbinds their saddles and complexes (by up to 26 kJ/mol, or 39%, in a few tests in MP2).", "thermal_terms": "Ideal gases at 1 bar, of rigid rotors with unscaled harmonic vibrations, each in one conformer. The entropy of modes under about 100 cm⁻¹ is damped by Grimme's formula. All the methods share these terms."}, "known_errors": ["Against measurements on small molecules, ωB97M-V missed three of our five marks. Its reaction enthalpies are off by 7 kJ/mol on average (8%) in 27 cases with no transition metal, which passed, and by 20 (24%) in 14 with one, which missed. Its 16 rates of abstraction are off threefold on average, which passed. Its 12 other rates are off twentyfold, and their changes between like cases by 106%, which missed. The worst are its only two of transition metals: Ti(NMe2)4 with NH3 is ten million times too slow, for no known reason, and Fe(CO)4 with H2, which changes spin, 20,000 times too fast. Its 20 activation energies are off by 7 kJ/mol (42%), which missed. In that order CCSD(T), which lacks that Ti case, is off by 6%, 16%, elevenfold, eightfold and 21%. Four more cases have no calculated rate. Nearly all the rates are of silanes and germanes, and none is of Mo, W, Ru, Rh or Ir, nor of an exchange between centres, a silylation, an addition to an oxo or a transfer of O.", "In 47 random cases with a rate, most of them small, a separate search from other random starts gave one over ten times higher in 1 (2%), by 300,000 times, and over ten times lower in 2.", "DFT refines only the potential's lowest saddle for a stage, unless that fails. "], "molecules": {"MoHF5": {"spin": "singlet", "reacting_bonds": ["Mo–F 1.83 Å, order 0.94"], "charges_e": ["Mo +1.06"], "dipole_D": 0.94, "symmetry_number": 1}, "H2": {"spin": "singlet", "reacting_bonds": ["H–H 0.76 Å, order 1.00"], "dipole_D": 0.0, "symmetry_number": 2}, "MoH2F4": {"spin": "singlet", "reacting_bonds": ["Mo–H 1.64 Å, order 0.93"], "charges_e": ["Mo +0.96"], "dipole_D": 1.36, "symmetry_number": 2}, "HF": {"spin": "singlet", "reacting_bonds": ["H–F 0.93 Å, order 0.97"], "dipole_D": 1.9, "symmetry_number": 1}}, "reaction_enthalpy_at_298_K_kJ_mol": {"ωB97M-V": 35.2, "PW6B95-D3(BJ)": 43.5, "PBE0-D3(BJ)": 38.8, "r²SCAN-D4": 71.5, "CCSD(T)": 30.8, "range": "40.7 kJ/mol, 93% of their mean size", "signs": "agree"}, "of_which_zero_point_kJ_mol": 9.3, "reaction_entropy_at_298_K_J_mol_K": 27.0, "ωB97M-V_reaction_free_energy_at_1_bar_kJ_mol": {"100 °C": 25.1, "200 °C": 22.5, "300 °C": 20.0, "400 °C": 17.6}, "paths": [{"whole_spin": "singlet", "tries": 192, "path": "The lowest found, which DFT didn't confirm whole, so it has no rate. A lower one may exist.", "stages": [{"repeated": "So it was repeated in ωB97X-V, which gave any structure and vibrations here.", "no_saddle_in_DFT": "The potential has one between the reactants' complex and the products' complex. DFT converged one from it, but its descents didn't reach those minima.", "electronic_energy_of_the_potentials_saddle_over_the_free_reactants_kJ_mol": {"ωB97M-V": 89.5, "PW6B95-D3(BJ)": 93.5, "PBE0-D3(BJ)": 83.0, "r²SCAN-D4": 89.5, "range": "10.5 kJ/mol, 12% of their mean size", "signs": "agree"}}]}], "doubts": ["Some of these results are doubtful; see the notes after them."], "notes_on_the_results": {"doubts": ["In ωB97X-D3(BJ) MoH2F4 has a singlet form at least 43 kJ/mol lower, in which a new H–H bond has formed, so it may not last.", "In DFT a singlet complex of the two, or a descent from their saddle, relaxed to a form with a new H–H bond, which isn't listed. So the pair may lose H2 instead of giving these products."]}, "run_times": ["search over shapes, conformers and spins, with the learned potential OrbMol-v2, 4 runs (2 to 7 atoms): 12 to 35 s each on 4 vCPUs (AMD EPYC, Intel Xeon).", "ωB97X-D3(BJ) relaxations and vibrations, and single points in four functionals, in PySCF, 3 runs (7 atoms): 213 to 799 s each on 8 vCPUs (AMD EPYC).", "ωB97X-D3(BJ) relaxations and vibrations, and single points in four functionals, in PySCF, 2 runs (2 atoms): 8 to 10 s each on 4 vCPUs (AMD EPYC).", "search for a reaction's path, with the learned potential OrbMol-v2, 2 runs (9 atoms): 214 to 365 s each on 16 vCPUs (AMD EPYC).", "ωB97X-D3(BJ) saddle search and vibrations, and single points in four functionals, in PySCF (9 atoms): 1,437 s on 8 vCPUs (AMD EPYC).", "ωB97X-V saddle search and vibrations, and single points in four functionals, in PySCF (9 atoms): 1,909 s on 32 vCPUs (AMD EPYC).", "ωB97X-D3(BJ) relaxation of a complex, in PySCF (9 atoms): 614 s on 8 vCPUs (AMD EPYC).", "CCSD(T) in a triple-zeta basis, and MP2 in that and a quadruple-zeta one, in PySCF, 2 runs (7 atoms): 337 to 765 s each on 8 vCPUs (AMD EPYC).", "CCSD(T) in a triple-zeta basis, and MP2 in that and a quadruple-zeta one, in PySCF, 2 runs (2 atoms): 4 s each on 4 vCPUs (AMD EPYC).", "search for forms with the ligands in other places, with the learned potential OrbMol-v2 (7 atoms): 39 s on 4 vCPUs (AMD EPYC)."]}